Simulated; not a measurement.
{"formula": "Ba2Mg7H18", "space_group": "P-1", "property": "Bader charges", "method": {"name": "r²SCAN, with Bader's analysis of the density", "program": "our DFT code", "known_error": "In our tests on over 100 crystals, our DFT code's and VASP's mean charges of an element differed by 0.01 e in the median, and by about 0.3 e at most, in perchlorates, where our DFT code's match a calculation with all the electrons."}, "notes": ["Sites are numbered by element in the order of the structure's list, and are given only where an element's atoms differ by 0.05 e or more.", "A Bader charge is not an oxidation state: in a salt it's usually smaller, and in an alloy it also counts how the atoms share the space.", "Our own script averages the atoms' charges, and gives any maximum of the density on a bond between two like atoms of a non-metal or metalloid to those atoms.", "The remaining notes are on the crystal's structure and ground state.", "The gap in r²SCAN is typically 20 to 30% too narrow, by our tests."], "values": {"mean_charges_e": {"Ba": 1.49, "Mg": 1.67, "H": -0.81}, "charges_of_unlike_sites_e": {"H1": -0.8, "H2": -0.85, "H3": -0.8, "H4": -0.81, "H5": -0.8, "H6": -0.84, "H7": -0.83, "H8": -0.8, "H9": -0.8}, "mean_basin_volumes_Å3": {"Ba": 25.8, "Mg": 5.8, "H": 12.0}}, "structure": {"cell": {"a": 6.814, "b": 7.018, "c": 7.246, "alpha": 94.03, "beta": 92.49, "gamma": 116.35}, "sites": [["Ba", "2i", 0.3155, 0.687, 0.1315], ["Mg", "1a", 0, 0, 0], ["Mg", "2i", 0.1763, 0.3764, 0.6919], ["Mg", "2i", 0.1865, 0.8651, 0.6759], ["Mg", "2i", 0.3915, 0.2665, 0.3766], ["H", "2i", 0.0752, 0.2801, 0.9241], ["H", "2i", 0.0969, 0.1336, 0.2574], ["H", "2i", 0.0998, 0.599, 0.7812], ["H", "2i", 0.107, 0.7732, 0.4246], ["H", "2i", 0.2752, 0.0026, 0.9369], ["H", "2i", 0.2953, 0.1731, 0.6196], ["H", "2i", 0.3244, 0.5109, 0.4742], ["H", "2i", 0.471, 0.5559, 0.818], ["H", "2i", 0.4916, 0.9237, 0.6831]], "relaxed_in": "r²SCAN", "starting_structure": "a guess, made by putting other elements into another crystal's structure, and relaxing or resizing it with learned potentials"}, "ground_state": {"method": "r²SCAN", "program": "our DFT code", "energy_above_hull_meV_per_atom": 0, "magnetic_order": "none"}, "run_times": {"this_property": ["Our DFT code, r²SCAN single point with Bader charges (27 atoms, 144 k-points): 26 s on 16 vCPUs (Intel Xeon)."]}}